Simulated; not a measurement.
{"material": "P-6m2 InSe(0001) on Fm-3m PbS(111)", "family": "junctions of semiconductors and insulators", "design": {"substrate": "PbS", "film": "InSe P-6m2", "fit": 1}, "method": "One abrupt interface between two stoichiometric slabs in vacuum, at 0 K, with the film strained to the substrate. Indices are on the axes of each space group's standard setting. Each crystal was relaxed beforehand in r²SCAN+rVV10 in VASP. The learned potential PET-MAD ranked its faces and endings, and with D3 chose the arrangement, and but for magnetic metals and some other magnets set the film's thinning and inner displacements and each slab's far face, which DFT holds as they are. r²SCAN+rVV10 in our DFT code (PAW, 480 eV, dipole correction) relaxed up to 6 Å on each side of the interface, and the same atoms of each slab alone, for up to three pairs of endings. The values are those of the pair with the highest work of separation less the cost of its two cuts, which is the potential's less what the bare slabs gain in DFT. Band edges are those of the unstrained bulk crystals in HSE06, plus any spin–orbit shift, lined up by the atoms' potentials in each slab's middle, and followed to the interface along any field there. The spin–orbit shifts of PbS are HSE06's own, on that build. They're how far the whole zone's edges move, against the mean potential, when the coupling is turned on. The spin–orbit shifts of InSe are from r²SCAN in VASP. For InSe, VASP's first run ended with a residual of over 0.02 in its density, so the shifts are a second's, which left the kinetic energy's density unmixed.", "check_against_measurements": {"summary": "The valence offsets were compared with published measurements on 103 pairs, whatever face was measured, and the conduction offsets on 40, many of them derived from measured gaps. They were 0.91 and 0.93 eV off (root mean square). Half of the valence offsets were within 0.38 eV, but 19 missed by over 1 eV, and the worst by 3.9 eV. Sorted afterwards, those with a face that is said to be made neutral by a partly filled plane, or with a warning of a field, did no better than predicting no change, and those with a gap of over 6 eV were about 1.2 eV off. The work and the dipole are unchecked. About a fifth of the library was added after this comparison: most of its magnets, ordered alloys and semimetals, every crystal of over 24 atoms, and those with Pr, Nd or a noble gas.", "properties": {"valence offset": {"bar": "missed, with a mean error in a change of 0.92 eV, against a bar of 0.35 and 1.76 for predicting no change", "least_change_taken_as_resolved": "0.95 eV"}, "conduction offset": {"bar": "missed, with a mean error in a change of 0.70 eV, against a bar of 0.35 and 1.42 for predicting no change", "least_change_taken_as_resolved": "0.95 eV"}}}, "known_limit": "Our DFT code often warns that a k-mesh, which is shifted off Γ, lacks the crystal's symmetry. For 107 bulk crystals with that warning, the HSE06 gaps were within 0.1 eV of VASP's. Its effect on the slabs is untested.", "warnings": ["Nothing tests how far the two crystals would react in time, or whether this interface could be grown. Other faces, endings or oxygen contents can give very different values."], "caution": "Some of these results are doubtful; see the notes after them.", "substrate": {"formula": "PbS", "space_group": "Fm-3m", "lattice_lengths_A": [5.944, 5.944, 5.944], "face": "(111)", "cells_in_the_ending": 2, "outer_planes_before_relaxing": "Pb, S₂ at 1.7 Å", "on_the_relaxed_bare_face": "each element's outermost atom lies at a depth of 0.0 Å for Pb and 1.3 Å for S", "hse06_gap_eV": 0.3, "r2scan_rvv10_gap_without_spin_orbit_coupling_eV": 0.59, "spin_orbit_coupling_included": true, "bare_ionisation_energy_eV": 4.01, "bare_electron_affinity_eV": 3.71}, "film": {"formula": "InSe", "space_group": "P-6m2", "lattice_lengths_A": [4.026, 4.026, 16.891], "face": "(0001)", "cells_in_the_ending": 1, "outer_planes_before_relaxing": "Se, In at 1.3 Å", "on_the_relaxed_bare_face": "each element's outermost atom lies at a depth of 0.0 Å for Se and 1.2 Å for In", "note": "The lattice lengths are the unstrained crystal's, and the bare levels the strained film's.", "hse06_gap_eV": 1.11, "r2scan_rvv10_gap_without_spin_orbit_coupling_eV": 0.79, "spin_orbit_coupling_included": true, "bare_ionisation_energy_eV": 5.74, "bare_electron_affinity_eV": 4.64}, "fit": "2 cells of InSe(0001) on 2 of PbS(111), with [1-210] along [10-1], in 30.6 Å² and 60 atoms; the film is strained by +4.4% and +4.4% in the plane and −3.2% along its normal", "values": {"valence_offset_eV": -1.08, "conduction_offset_eV": -0.27, "work_of_separation_J_per_m2": 0.27, "shortest_distance_across_A": 3.51, "interface_dipole_eV": 0.66, "alignment": "staggered (type II), with the lower conduction edge in InSe and the higher valence edge in PbS"}, "standard_errors": {"valence_offset_eV": 0.2, "conduction_offset_eV": 0.2, "interface_dipole_eV": 0.2}, "definitions": {"valence_offset_eV": "The film's valence edge less the substrate's.", "conduction_offset_eV": "The film's conduction edge less the substrate's.", "work_of_separation_J_per_m2": "The energy to part the interface into two relaxed slabs, with the film still strained.", "shortest_distance_across_A": "The shortest distance between an atom of the substrate and one of the film.", "interface_dipole_eV": "How far joining raises the film's levels against the substrate's, from where a common vacuum level puts them.", "standard_errors": "Rough allowances for tied endings, a field in a slab, charge in r²SCAN's bands or a semimetal's gap on the k-mesh. They aren't statistical, and leave out the method's own error."}, "search": ["the learned potential PET-MAD, with D3's dispersion, relaxed 32 placings, and has a work of separation of 0.35 J/m² for this one", "PbS(111) is made neutral by a partly filled outer plane, and ends, before relaxing and in 2 cells of its face, in Pb, S₂ at 1.7 Å", "InSe ends, before relaxing and in one cell of its face, in Se, In at 1.3 Å"], "other_endings": [], "bonding": "shortest distance across 3.51 Å (Se–Pb, the film's atom first); contacts within 1.17 times their covalent radii and 0.7 Å of both atoms' shortest: none", "structure": {"cell_A": [[4.203, 0.0, 0.0], [0.0, 7.28, 0.0], [0.0, 0.0, 69.12]], "symbols": "Pb S S Pb Pb S S Pb Pb S S Pb Pb S S Pb Pb S S Pb Pb S S Pb Pb S S Pb Se In In Se Se In In Se Se In In Se Se In In Se Se In In Se Se In In Se Se In In Se Se In In Se", "substrate_atoms": 28, "positions_from_the_learned_potential_A": [[2.11, 6.24, 6.75], [0.0, 5.03, 8.06], [2.1, 1.09, 8.27], [4.2, 0.05, 9.9], [2.11, 3.64, 9.91], [2.1, 5.99, 11.67], [0.0, 2.51, 11.58], [2.1, 1.21, 13.36], [0.0, 4.85, 13.36], [0.0, 0.0, 15.07], [2.1, 3.64, 15.07], [0.0, 2.43, 16.79], [2.1, 6.07, 16.79], [2.1, 1.21, 18.5], [0.0, 4.85, 18.5], [2.1, 3.64, 20.22], [0.0, 0.0, 20.22], [0.0, 2.43, 21.94], [2.1, 6.07, 21.94], [0.0, 4.85, 23.65], [2.1, 1.21, 23.65], [2.1, 3.71, 25.29], [4.2, 7.21, 25.37], [2.1, 6.1, 27.11], [4.2, 2.38, 27.11], [4.2, 4.73, 28.84], [2.1, 1.3, 28.7], [2.1, 3.51, 30.18], [2.11, 1.22, 62.37], [2.11, 3.65, 61.2], [2.1, 3.65, 58.4], [2.1, 1.22, 57.23], [4.2, 2.44, 54.18], [2.1, 1.23, 53.01], [2.1, 1.22, 50.22], [4.2, 2.44, 49.05], [2.1, 1.22, 46.01], [2.1, 3.65, 44.84], [2.1, 3.65, 42.04], [2.1, 1.22, 40.88], [4.2, 2.44, 37.83], [2.1, 1.22, 36.69], [2.1, 1.19, 33.87], [0.0, 2.44, 32.7], [0.01, 4.87, 62.37], [0.01, 0.01, 61.2], [4.2, 0.01, 58.4], [4.2, 4.86, 57.23], [2.1, 6.08, 54.18], [4.2, 4.87, 53.01], [4.2, 4.86, 50.22], [2.1, 6.08, 49.05], [4.2, 4.86, 46.01], [4.2, 0.01, 44.84], [4.2, 0.01, 42.04], [4.2, 4.86, 40.88], [2.1, 6.08, 37.83], [4.2, 4.87, 36.67], [4.2, 4.92, 33.86], [2.1, 6.09, 32.62]], "relaxed_positions_A": [[2.11, 6.24, 6.75], [0.0, 5.03, 8.06], [2.1, 1.09, 8.27], [4.2, 0.05, 9.9], [2.11, 3.64, 9.91], [2.1, 5.99, 11.67], [0.0, 2.51, 11.58], [2.1, 1.21, 13.36], [0.0, 4.85, 13.36], [0.0, 0.0, 15.07], [2.1, 3.64, 15.07], [0.0, 2.43, 16.79], [2.1, 6.07, 16.79], [2.1, 1.21, 18.5], [0.0, 4.85, 18.5], [2.1, 3.64, 20.22], [0.0, 0.0, 20.22], [0.0, 2.43, 21.94], [2.1, 6.07, 21.94], [0.0, 4.85, 23.65], [2.1, 1.21, 23.65], [2.1, 3.71, 25.34], [4.2, 7.23, 25.4], [2.1, 6.08, 27.06], [4.2, 2.36, 27.11], [4.2, 4.77, 28.86], [2.1, 1.29, 28.74], [2.1, 3.52, 30.13], [2.11, 1.22, 62.35], [2.11, 3.65, 61.18], [2.1, 3.64, 58.38], [2.1, 1.21, 57.21], [4.2, 2.43, 54.16], [2.1, 1.22, 53.0], [2.1, 1.22, 50.2], [4.2, 2.43, 49.03], [2.1, 1.22, 45.99], [2.1, 3.65, 44.82], [2.1, 3.64, 42.03], [2.1, 1.21, 40.86], [4.2, 2.43, 37.81], [2.1, 1.22, 36.66], [2.1, 1.18, 33.87], [-0.0, 2.42, 32.72], [0.01, 4.86, 62.35], [0.01, 0.01, 61.18], [4.2, -0.0, 58.38], [4.2, 4.85, 57.21], [2.1, 6.07, 54.16], [4.2, 4.86, 53.0], [4.2, 4.86, 50.2], [2.1, 6.07, 49.03], [4.2, 4.86, 45.99], [4.2, 0.01, 44.82], [4.2, -0.0, 42.03], [4.2, 4.85, 40.86], [2.1, 6.07, 37.81], [4.2, 4.86, 36.64], [4.2, 4.88, 33.84], [2.1, 6.08, 32.65]], "largest_force_eV_per_A": 0.013}, "notes_on_the_results": {"warnings": ["PbS's bare levels, and so the dipole, are those of its partly filled plane, and may be far from a real surface's. So may the line-up, where the crystals hardly bond.", "Spin–orbit coupling may close or invert PbS's gap, so its edges may be out by a few tenths of an eV.", "In r²SCAN's narrower gaps the two crystals' bands overlap, so charge that passes between them may make the offsets too small.", "The comparison with measurements had no search of the whole zone, and took every spin–orbit shift from r²SCAN, so it doesn't test how the edges of PbS are found here."]}, "run_times": ["structure search with the learned potential PET-MAD and D3 (60 atoms): 111 s on 16 vCPUs (AMD EPYC).", "r²SCAN+rVV10 potentials and edges of a bulk crystal in our DFT code, 2 runs (2 to 8 atoms): 5 to 7 s each on 16 vCPUs (AMD EPYC).", "HSE06 band edges of a bulk crystal in our DFT code, 2 runs (2 to 8 atoms): 8 to 10 s each on 16 vCPUs (AMD EPYC).", "r²SCAN+rVV10 relaxation of a slab in our DFT code, 3 runs (28 to 60 atoms): 21 to 184 s each on 16 vCPUs (AMD EPYC).", "r²SCAN+rVV10 single point of a slab in our DFT code, 3 runs (28 to 60 atoms): 18 to 109 s each on 16 vCPUs (AMD EPYC).", "HSE06 band edges of PbS, at listed points and over the zone, in our DFT code (2 atoms): 9 s on 16 vCPUs (AMD EPYC).", "HSE06 band edges of PbS over the zone, without and with spin–orbit coupling, each started from r²SCAN, in our DFT code (2 atoms): 54 s on 16 vCPUs (Intel Xeon).", "HSE06 band edges of InSe, at listed points and over the zone, in our DFT code (8 atoms): 28 s on 16 vCPUs (Intel Xeon)."]}